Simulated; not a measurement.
{"formula": "Hf3Pd2Pt", "space_group": "P2_1/m", "property": "orbital make-up of the electronic states", "method": {"name": "r²SCAN, with Löwdin's projections of the states", "program": "our DFT code", "known_error": "In our tests on 61 crystals, our DFT code and VASP agreed within 0.05 eV on a centre and 1 point on a share nine times in ten, but another choice of orbitals often changes a share by 10 to 60% of itself, and typically moves a centre by 0.1 eV, or by 0.3 for an early metal's d and 0.7 for a metal's p."}, "notes": ["Our DFT code projects the states on free atoms' orbitals, made orthogonal by Löwdin's method, and our own script averages over energy, so counts and shares are approximate.", "A shell's centre is the mean energy of the middle 80% of its filled states, over all its element's atoms, and its marks are the means around their 10% and 90% points. Its count includes its share of the bonds, so a formally empty shell has one too.", "Energies are from the Fermi level, and states are counted down to −12 eV, or −17 for Hf 5d. A shell may have gaps between its marks, so its centre is a mean and needn't be a level. Weight in a distant band can pull a mark far out, and the centre too.", "Densities of states are of both spins, and are converged to about 5%, except beside narrow peaks and in dips. Those at the Fermi level are averaged over about 0.1 eV, so beside a steep edge they take in its tail.", "The rest of the states lies in shells that aren't named, such as most elements' outer s, or in no orbital, as between the atoms. Most metals' empty p shells aren't projected on, so their neighbours' counts and shares take in part of that weight.", "These states are calculated without spin–orbit coupling, which would split Hf 5d and Pt 5d."], "values": {"filled_shells": {"Hf 5d": {"electrons_per_atom": 2.9, "centre_eV": -2.72, "lower_mark_eV": -5.5, "upper_mark_eV": -0.3}, "Pd 4d": {"electrons_per_atom": 9.1, "centre_eV": -4.14, "lower_mark_eV": -5.4, "upper_mark_eV": -2.9}, "Pt 5d": {"electrons_per_atom": 8.8, "centre_eV": -4.37, "lower_mark_eV": -5.6, "upper_mark_eV": -2.9}}, "states_at_the_fermi_level_per_eV_per_atom": 0.62, "mean_states_per_eV_per_atom_in_ranges_from_the_fermi_level": {"−1.5 to 0 eV": 0.58, "−0.3 to 0 eV": 0.62, "0 to 0.3 eV": 0.68, "0 to 1.5 eV": 0.79}, "shares_at_the_fermi_level_percent": {"Hf 5d": 65, "Pd 4d": 7, "Pt 5d": 3, "the rest": 25}, "states_at_the_fermi_level_per_eV_per_atom_of_its_element": {"Hf 5d": 0.8, "Pd 4d": 0.13, "Pt 5d": 0.12}}, "structure": {"cell": {"a": 5.379, "b": 4.389, "c": 9.466, "beta": 95.41}, "sites": [["Hf", "2e", 0.1008, 0.25, 0.2832], ["Hf", "2e", 0.236, 0.25, 0.9541], ["Hf", "2e", 0.3769, 0.25, 0.6186], ["Pd", "2e", 0.5996, 0.25, 0.1997], ["Pd", "2e", 0.8484, 0.25, 0.5282], ["Pt", "2e", 0.7349, 0.25, 0.8615]], "relaxed_in": "r²SCAN", "starting_structure": "a guess, made by putting other elements into another crystal's structure, and relaxing or resizing it with learned potentials"}, "ground_state": {"method": "r²SCAN", "program": "our DFT code", "energy_above_hull_meV_per_atom": 5, "magnetic_order": "none"}, "notes_on_the_results": {"notes": ["Within 1.5 eV of the Fermi level the density of states, per eV and atom and averaged over about 0.1 eV, is highest (1.13) at the upper end of that range. Within 1.5 eV of the Fermi level it is lowest (0.41) at +0.50 eV."]}, "run_times": {"this_property": ["Our DFT code, r²SCAN single point with density of states (12 atoms, 224 k-points, 1,260-point k-mesh for the density of states): 1.8 min on 16 vCPUs (Intel Xeon)."]}}